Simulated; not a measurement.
{"material": "amorphous Si₉₁Ti₉ oxide", "family": "silicate, aluminate and oxynitride glasses", "design": {"Al": 0, "Mg": 0, "Sr": 0, "La": 0, "Y": 0, "Sc": 0, "Ta": 0, "Ti": 9, "nitrogen": 0}, "nominal_atomic_percent": {"Si": 30.33, "Ti": 3.0, "O": 66.67}, "method": "One small cell of this glass, which a learned potential quenched from the melt. r²SCAN in the DFT code relaxed the atoms without spin, in a cell whose volume the potential had set, and HSE06 was run on the result. A gap lies between a cell's highest filled and lowest empty levels at Γ, so tail and defect states count. The formation energy is from the elements' crystals and O₂ and N₂ molecules, with no correction. The quench is many orders of magnitude faster than any real melt's, and the glass has no hydrogen or pores, so a deposited film may be denser or lighter. This composition may crystallise or unmix when it is really melted.", "check_against_measurements": "None of these values has been checked against measurements.", "atoms_in_the_cell": {"O": 54, "Si": 25, "Ti": 2}, "shows_crystalline_order": false, "formation_energy_ev_per_atom": -2.93, "r2scan_gap_ev": 4.215, "hse06_gap_ev": 5.579, "relaxation": {"converged": true, "steps": 5, "energy_change_ev": -0.065, "largest_force_left_ev_per_angstrom": 0.048}, "structure_from_the_learned_potential": {"cubic_cell_side_angstrom": 10.772, "positions_angstrom": {"O": [[4.174, 6.219, 10.158], [2.124, 3.657, 9.699], [3.49, 3.051, 2.723], [5.589, 1.728, 3.316], [10.71, 1.591, 2.613], [2.455, 8.132, 9.425], [10.162, 7.913, 7.736], [4.216, 7.877, 7.536], [8.25, 3.486, 1.439], [3.327, 8.222, 1.148], [7.121, 1.264, 5.378], [6.07, 6.322, 8.104], [5.177, 1.98, 0.739], [7.851, 8.597, 1.097], [6.172, 7.683, 2.972], [4.585, 5.581, 6.042], [4.445, 3.757, 7.893], [1.792, 6.373, 0.442], [8.751, 8.143, 3.419], [8.188, 8.689, 9.251], [3.971, 8.94, 3.601], [0.115, 9.916, 3.456], [3.892, 3.024, 5.346], [0.08, 3.06, 6.297], [5.819, 4.146, 2.041], [1.681, 4.044, 4.546], [1.98, 1.382, 4.151], [5.971, 7.908, 10.225], [0.127, 7.393, 2.248], [7.847, 6.024, 1.979], [2.805, 10.054, 7.685], [8.546, 3.173, 4.35], [0.166, 5.729, 6.187], [10.255, 7.389, 10.377], [2.779, 1.853, 7.9], [8.443, 2.742, 7.072], [6.366, 3.728, 5.929], [6.673, 5.273, 10.552], [10.31, 9.936, 9.719], [10.391, 1.234, 8.143], [4.287, 0.408, 9.612], [10.558, 4.987, 0.713], [7.991, 0.884, 2.883], [5.731, 7.83, 5.547], [1.71, 0.438, 9.776], [10.585, 1.896, 10.644], [6.261, 10.003, 4.146], [1.772, 7.747, 6.85], [10.717, 7.943, 5.016], [2.194, 10.482, 2.203], [2.097, 4.393, 7.198], [10.195, 3.818, 8.769], [6.608, 10.519, 10.514], [4.678, 10.35, 1.443]], "Si": [[7.642, 2.772, 5.67], [5.755, 6.37, 9.729], [9.954, 2.706, 7.592], [3.489, 9.494, 2.126], [7.156, 4.721, 1.274], [2.87, 3.437, 8.254], [3.013, 7.248, 10.674], [1.003, 4.352, 6.01], [6.723, 0.732, 3.902], [7.151, 8.977, 10.462], [5.213, 6.882, 6.787], [7.662, 7.595, 2.359], [5.497, 8.595, 4.126], [9.791, 8.462, 9.243], [0.268, 7.337, 6.461], [0.12, 0.667, 9.594], [0.234, 6.576, 0.808], [10.359, 8.364, 3.495], [2.778, 8.452, 7.87], [2.931, 0.495, 8.744], [4.815, 3.986, 6.295], [5.19, 0.44, 0.182], [1.046, 0.465, 3.114], [2.754, 2.839, 4.182], [5.008, 2.739, 2.186]], "Ti": [[0.346, 3.651, 10.318], [9.019, 2.37, 2.739]]}}, "structure_relaxed_by_dft": {"cubic_cell_side_angstrom": 10.772, "positions_angstrom": {"O": [[4.163, 6.236, 10.128], [2.121, 3.652, 9.676], [3.481, 3.024, 2.725], [5.588, 1.733, 3.323], [10.715, 1.582, 2.64], [2.44, 8.144, 9.415], [10.178, 7.907, 7.753], [4.211, 7.873, 7.542], [8.212, 3.486, 1.447], [3.324, 8.24, 1.125], [7.104, 1.248, 5.407], [6.068, 6.324, 8.09], [5.188, 1.98, 0.74], [7.84, 8.586, 1.095], [6.167, 7.686, 2.97], [4.583, 5.575, 6.04], [4.463, 3.737, 7.896], [1.792, 6.364, 0.425], [8.742, 8.142, 3.419], [8.2, 8.694, 9.269], [3.965, 8.935, 3.593], [0.106, 9.906, 3.475], [3.903, 3.02, 5.349], [0.069, 3.078, 6.282], [5.79, 4.155, 2.04], [1.689, 4.037, 4.544], [1.98, 1.369, 4.176], [5.96, 7.923, 10.214], [0.132, 7.391, 2.256], [7.825, 6.024, 1.971], [2.816, 10.06, 7.676], [8.543, 3.115, 4.357], [0.194, 5.729, 6.203], [10.266, 7.423, 10.404], [2.787, 1.846, 7.885], [8.442, 2.735, 7.087], [6.374, 3.726, 5.932], [6.64, 5.286, 10.555], [10.334, 9.95, 9.695], [10.417, 1.255, 8.14], [4.294, 0.4, 9.618], [10.546, 5.001, 0.699], [7.988, 0.9, 2.909], [5.718, 7.823, 5.541], [1.724, 0.452, 9.777], [10.606, 1.92, 10.626], [6.257, 10.002, 4.14], [1.782, 7.756, 6.831], [10.699, 7.93, 5.023], [2.185, 10.478, 2.211], [2.132, 4.37, 7.173], [10.229, 3.825, 8.755], [6.609, 10.517, 10.527], [4.677, 10.357, 1.452]], "Si": [[7.633, 2.747, 5.692], [5.745, 6.387, 9.715], [9.968, 2.709, 7.582], [3.485, 9.498, 2.121], [7.129, 4.721, 1.271], [2.888, 3.421, 8.241], [3.005, 7.26, 10.658], [1.021, 4.351, 6.005], [6.708, 0.737, 3.925], [7.149, 8.98, 10.463], [5.2, 6.88, 6.782], [7.653, 7.592, 2.356], [5.485, 8.59, 4.12], [9.802, 8.472, 9.253], [0.273, 7.335, 6.475], [0.141, 0.679, 9.585], [0.24, 6.579, 0.815], [10.349, 8.353, 3.503], [2.778, 8.46, 7.866], [2.946, 0.493, 8.74], [4.82, 3.984, 6.3], [5.193, 0.443, 0.187], [1.04, 0.456, 3.136], [2.756, 2.827, 4.19], [5.007, 2.735, 2.187]], "Ti": [[0.363, 3.667, 10.301], [9.006, 2.367, 2.739]]}}, "run_times": ["a learned potential's quench at 7 K/ps in LAMMPS, 4 melts to a run, 4 runs (399 atoms): 3,590 to 3,691 s each on 4 vCPUs (AMD EPYC).", "a learned potential's quench of 6 small cells in LAMMPS (81 atoms): 178 s on 4 vCPUs (AMD EPYC).", "r²SCAN relaxation, 6 runs (81 atoms): 25 to 143 s each on 16 vCPUs (AMD EPYC, Intel Xeon).", "r²SCAN single point, 6 runs (81 atoms): 7 to 16 s each on 16 vCPUs (AMD EPYC, Intel Xeon).", "HSE06 single point, 6 runs (81 atoms): 17 to 25 s each on 16 vCPUs (AMD EPYC, Intel Xeon)."]}